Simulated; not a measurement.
{"formula": "Bi6MgNb3O18", "space_group": "P1", "property": "magnetic ground state among collinear orders", "method": {"name": "r²SCAN", "program": "dft", "known_error": "On insulators without a U in our tests, it told rightly whether a magnet has a net moment or is an antiferromagnet in 124 of 135, missed measured ordered moments by 0.4 μB on average, and gave an order to 9 of 22 that really have none. Its competing phases and elements may have used any of our builds. Put on one zero, their energies agreed within 0.13 meV per atom in nine of ten, but about one magnetic run in fifty ended in another state."}, "notes": ["The moments are spins alone, and a site's is that within a sphere whose radius is about 0.4 of its atom's shortest bond.", "A label such as Bi3 counts that element's sites, in the structure's order.", "The values with spin–orbit coupling rest on a further run, with no atom moved and the spins started along c. All the others leave it out."], "caution": "Some of these results are doubtful; see the notes after them.", "values": {"magnetic_order": "ferromagnetic", "kind_of_order_is_decided_in_this_method": false, "net_moment_μB_per_formula_unit": 1.0, "magnetisation_T": 0.03, "site_moments_μB": {"Bi3": 0.09, "O1": 0.06, "O2": 0.21, "O6": 0.16, "O10": 0.04, "O11": 0.2, "O15": 0.04, "O16": 0.07}, "with_spin_orbit": {"sizes_of_spin_moments_μB": {"O": {"from": 0.0, "to": 0.21}}, "net_spin_moment_μB_per_formula_unit": 1.0}, "without_it_on_the_same_k_points": {"sizes_of_spin_moments_μB": {"O": {"from": 0.0, "to": 0.21}}, "net_spin_moment_μB_per_formula_unit": 1.0}, "list_of_orders": [{"order": "parallel spins", "energy_meV_per_magnetic_atom": 0}, {"order": "spins opposed in none of the O11–O2 pairs at 2.83 Å, none of the O2–O6 pairs at 2.91 Å and all of the O11–O2 pairs at 11.48 Å", "energy_meV_per_magnetic_atom": 0.0}, {"order": "spins opposed in none of the O11–O2 pairs at 2.83 Å, all of the O2–O6 pairs at 2.91 Å and none of the O11–O2 pairs at 11.48 Å", "energy_meV_per_magnetic_atom": 0.8}, {"order": "spins opposed in all of the O11–O2 pairs at 2.83 Å, none of the O2–O6 pairs at 2.91 Å and all of the O11–O2 pairs at 11.48 Å", "energy_meV_per_magnetic_atom": 1.1}]}, "structure": {"cell": {"a": 5.419, "b": 5.507, "c": 13.266, "alpha": 90.53, "beta": 101.63, "gamma": 89.78}, "sites": [["Bi", "1a", 0, 0, 0], ["Bi", "1a", 0.0309, 0.5197, 0.196], ["Bi", "1a", 0.2471, 0.5107, 0.623], ["Bi", "1a", 0.4319, 0.4578, 0.9973], ["Bi", "1a", 0.5773, 0.9964, 0.1995], ["Bi", "1a", 0.7494, 0.0205, 0.6192], ["Mg", "1a", 0.332, 0.072, 0.7781], ["Nb", "1a", 0.1611, 0.0618, 0.434], ["Nb", "1a", 0.6564, 0.5651, 0.4313], ["Nb", "1a", 0.8243, 0.5766, 0.7821], ["O", "1a", 0.0106, 0.3143, 0.7251], ["O", "1a", 0.0915, 0.7856, 0.7218], ["O", "1a", 0.2338, 0.2763, 0.103], ["O", "1a", 0.2595, 0.7697, 0.1037], ["O", "1a", 0.3262, 0.0966, 0.9266], ["O", "1a", 0.3262, 0.1236, 0.6029], ["O", "1a", 0.3715, 0.3675, 0.4244], ["O", "1a", 0.4616, 0.8784, 0.4325], ["O", "1a", 0.5168, 0.4064, 0.7727], ["O", "1a", 0.6661, 0.8966, 0.7709], ["O", "1a", 0.6373, 0.6094, 0.6006], ["O", "1a", 0.6685, 0.5882, 0.2958], ["O", "1a", 0.7396, 0.2764, 0.1077], ["O", "1a", 0.7705, 0.7749, 0.1086], ["O", "1a", 0.9125, 0.3148, 0.479], ["O", "1a", 0.977, 0.8007, 0.4851], ["O", "1a", 0.968, 0.5688, 0.9189], ["O", "1a", 1.0097, 0.055, 0.2988]], "relaxed_in": "r²SCAN", "starting_structure": "a guess, made by putting other elements into another crystal's structure, and relaxing or resizing it with learned potentials"}, "ground_state": {"method": "r²SCAN", "program": "dft", "energy_above_hull_meV_per_atom": 24}, "notes_on_the_results": {"notes": ["By their coarse meshes of k-points, the list's energies can be several meV off.", "The magnetic order is undecided, since the lowest states are too close to rank with confidence. One of them has opposed spins and no net moment, and the values are for another.", "This is the lowest state found from 31 collinear starts. The list's distances and energies, per magnetic atom, are from rougher runs with fewer k-points, on the structure relaxed from parallel spins. With the full k-points, and relaxed only where that promised a gain, the best other state lies within 0.1 meV per magnetic atom of it. In the rougher runs, an opposed order at +2.0 meV per magnetic atom has a gap in r²SCAN that is 0.05 eV wider than parallel spins'. The list leaves out further states, from +0.8 up. The atoms that count as magnetic here are 1/6 of the O.", "In r²SCAN, a gap as narrow as this crystal's is often half the real one, or less."]}}